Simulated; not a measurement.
{"formula": "KCmTe2", "space_group": "R-3m", "property": "a calculation that gave no result", "of": {"calculation": "magnetocrystalline anisotropy", "settings": {"functional": "r2SCAN", "self-consistent": true}}, "method": {"name": "magnetocrystalline anisotropy, for the crystal as relaxed in r²SCAN+rVV10", "program": "dft"}, "notes": ["The remaining notes are on the crystal's structure and ground state.", "Nearly all the compounds of Cm from which the hull is built are copies of like elements' compounds, so a missing competing phase is likelier than usual.", "The gap in r²SCAN+rVV10 is typically 20 to 30% too narrow, by our tests.", "With spin–orbit coupling a gap in r²SCAN+rVV10 is usually too narrow, so it needn't be nearer the real one than the gap without.", "r²SCAN+rVV10 can choose the wrong magnetic order, or give one to a crystal that really has none."], "structure": {"cell": {"a": 4.539, "c": 24.292}, "sites": [["K", "3a", 0, 0, 0], ["Cm", "3b", 0, 0, 0.5], ["Te", "6c", 0, 0, 0.2384]], "relaxed_in": "r²SCAN+rVV10", "starting_structure": "a guess, made by putting other elements into another crystal's structure, with its cell estimated from like compounds, by learned potentials and a fit to DFT's volumes"}, "ground_state": {"method": "r²SCAN+rVV10", "program": "dft", "energy_above_hull_meV_per_atom": 0, "magnetic_order": "antiferromagnetic"}, "notes_on_the_results": {"notes": ["The anisotropy is not settled, since second variation fails for a 5f shell, and self-consistent runs alone aren't made for an order of so low a symmetry. The finest k-mesh has 45 points, with 160 empty bands and a smearing of 0.05 eV."]}, "run_times": {"this_calculation": ["r²SCAN single point with force-theorem magnetic anisotropy (8 atoms, 45 k-points, spin-polarised): 2.2 min on 4 vCPUs (Intel Xeon).", "pymatgen, Ewald sums of magnetic dipoles: 1 s on 4 vCPUs (AMD EPYC).", "Together these used 8.8 vCPU-minutes."]}}